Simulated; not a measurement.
{"material": "Pbcn MgTe₂O₅(001) on F-43m InAs(110)", "family": "junctions of semiconductors and insulators", "design": {"substrate": "InAs", "film": "MgTe2O5", "fit": 1}, "method": "One abrupt interface between two stoichiometric slabs in vacuum, at 0 K, with the film strained to the substrate. Indices are on the axes of each space group's standard setting. Each crystal was relaxed beforehand in r²SCAN+rVV10 in VASP. The learned potential PET-MAD ranked its faces and endings, and with D3 chose the arrangement, and but for magnetic metals and some other magnets set the film's thinning and inner displacements and each slab's far face, which DFT holds as they are. r²SCAN+rVV10 in our DFT code (PAW, 480 eV, dipole correction) relaxed up to 6 Å on each side of the interface, and the same atoms of each slab alone, for up to three pairs of endings. The values are those of the pair with the highest work of separation less the cost of its two cuts, which is the potential's less what the bare slabs gain in DFT. Band edges are those of the unstrained bulk crystals in HSE06, plus any spin–orbit shift from r²SCAN in VASP, lined up by the atoms' potentials in each slab's middle, and followed to the interface along any field there.", "check_against_measurements": {"summary": "The valence offsets were compared with published measurements on 103 pairs, whatever face was measured, and the conduction offsets on 40, many of them derived from measured gaps. They were 0.91 and 0.93 eV off (root mean square). Half of the valence offsets were within 0.38 eV, but 19 missed by over 1 eV, and the worst by 3.9 eV. Sorted afterwards, those with a face that is said to be made neutral by a partly filled plane, or with a warning of a field, did no better than predicting no change, and those with a gap of over 6 eV were about 1.2 eV off. The work and the dipole are unchecked. About a fifth of the library was added after this comparison: most of its magnets, ordered alloys and semimetals, every crystal of over 24 atoms, and those with Pr, Nd or a noble gas.", "properties": {"valence offset": {"bar": "missed, with a mean error in a change of 0.92 eV, against a bar of 0.35 and 1.76 for predicting no change", "least_change_taken_as_resolved": "0.95 eV"}, "conduction offset": {"bar": "missed, with a mean error in a change of 0.70 eV, against a bar of 0.35 and 1.42 for predicting no change", "least_change_taken_as_resolved": "0.95 eV"}}}, "known_limit": "Our DFT code often warns that a k-mesh, which is shifted off Γ, lacks the crystal's symmetry. For 107 bulk crystals with that warning, the HSE06 gaps were within 0.1 eV of VASP's. Its effect on the slabs is untested.", "warnings": ["Only those faces of MgTe₂O₅ that have small cells were tried, so it may have one of lower energy.", "Nothing tests how far the two crystals would react in time, or whether this interface could be grown. Other faces, endings or oxygen contents can give very different values."], "caution": "Some of these results are doubtful; see the notes after them.", "substrate": {"formula": "InAs", "space_group": "F-43m", "lattice_lengths_A": [6.088, 6.088, 6.088], "face": "(110)", "cells_in_the_ending": 1, "outer_planes_before_relaxing": "InAs, InAs at 2.2 Å", "on_the_relaxed_bare_face": "each element's outermost atom lies at a depth of 0.0 Å for As and 0.7 Å for In", "hse06_gap_eV": 0.29, "r2scan_rvv10_gap_without_spin_orbit_coupling_eV": 0.12, "spin_orbit_coupling_included": true, "bare_ionisation_energy_eV": 5.13, "bare_electron_affinity_eV": 4.84}, "film": {"formula": "MgTe2O5", "space_group": "Pbcn", "lattice_lengths_A": [7.217, 10.587, 5.939], "face": "(001)", "cells_in_the_ending": 1, "outer_planes_before_relaxing": "Te₂O₂, O₂ at 1.1 Å, Mg₂O₂ at 1.5 Å, O₂ at 1.8 Å (the cut goes through a plane of Te₄O₂, and leaves it partly filled, with Te₂O₂)", "on_the_relaxed_bare_face": "each element's outermost atom lies at a depth of 0.0 Å for Te, 0.5 Å for O and 1.5 Å for Mg", "note": "The lattice lengths are the unstrained crystal's, and the bare levels the strained film's.", "hse06_gap_eV": 3.27, "r2scan_rvv10_gap_without_spin_orbit_coupling_eV": 2.68, "spin_orbit_coupling_included": true, "bare_ionisation_energy_eV": 5.15, "bare_electron_affinity_eV": 1.88}, "fit": "1 cell of MgTe₂O₅(001) on 3 of InAs(110), with [100] along [1-1-2], in 78.6 Å² and 178 atoms; the film is strained by +3.3% and −0.4% in the plane and −1.6% along its normal", "values": {"valence_offset_eV": -0.7, "conduction_offset_eV": 2.28, "work_of_separation_J_per_m2": 0.31, "shortest_distance_across_A": 2.28, "interface_dipole_eV": -0.68, "alignment": "straddling (type I), with the lower conduction edge in InAs and the higher valence edge in InAs"}, "standard_errors": {}, "definitions": {"valence_offset_eV": "The film's valence edge less the substrate's.", "conduction_offset_eV": "The film's conduction edge less the substrate's.", "work_of_separation_J_per_m2": "The energy to part the interface into two relaxed slabs, with the film still strained.", "shortest_distance_across_A": "The shortest distance between an atom of the substrate and one of the film.", "interface_dipole_eV": "How far joining raises the film's levels against the substrate's, from where a common vacuum level puts them."}, "search": ["the learned potential PET-MAD, with D3's dispersion, relaxed 32 placings, and has a work of separation of 0.31 J/m² for this one", "InAs ends, before relaxing and in one cell of its face, in InAs, InAs at 2.2 Å", "MgTe₂O₅ ends, before relaxing and in one cell of its face, in Te₂O₂, O₂ at 1.1 Å, Mg₂O₂ at 1.5 Å, O₂ at 1.8 Å (the cut goes through a plane of Te₄O₂, and leaves it partly filled, with Te₂O₂)"], "other_endings": [], "bonding": "shortest distance across 2.28 Å (O–In, the film's atom first); contacts within 1.17 times their covalent radii and 0.7 Å of both atoms' shortest: O–In 1.3 per nm² at 2.28 Å", "structure": {"cell_A": [[4.305, 6.088, 0.0], [-8.609, 6.088, 0.0], [0.0, 0.0, 57.6]], "symbols": "In As In As In As In As In As In As In As In As In As In As In As In As In As In As In As In As In As In As In As In As In As In As In As In As In As In As In As In As In As In As In As In As In As Te Te O O O O Mg Mg O O O O O O Te Te Te Te O O O O Mg Mg O O O O O O Te Te Te Te O O O O Mg Mg O O O O O O Te Te Te Te O O O O Mg Mg O O O O O O Te Te Te Te O O O O Mg Mg O O O O O O Te Te Te Te O O O O Mg Mg O O O O O O Te Te Te Te O O O O Mg Mg O O O O O O Te Te", "substrate_atoms": 66, "positions_from_the_learned_potential_A": [[-4.3, 6.52, 7.51], [-2.15, 7.81, 6.77], [-2.14, 9.12, 9.09], [-4.3, 10.64, 9.21], [-4.3, 6.11, 11.36], [-2.15, 7.64, 11.3], [-2.15, 9.13, 13.48], [-4.3, 10.65, 13.48], [-4.3, 6.09, 15.63], [-2.15, 7.61, 15.63], [-2.15, 9.13, 17.78], [-4.3, 4.57, 17.78], [-4.3, 6.09, 19.93], [-2.15, 7.61, 19.93], [-2.15, 9.13, 22.09], [-4.3, 10.65, 22.09], [-4.3, 6.1, 24.25], [-2.14, 7.65, 24.28], [-2.1, 9.12, 26.5], [-4.29, 10.58, 26.33], [-4.2, 6.48, 28.44], [-2.03, 7.83, 28.83], [0.0, 0.43, 7.51], [-6.45, 7.81, 6.77], [-6.45, 9.12, 9.09], [0.01, 4.55, 9.21], [0.0, 0.02, 11.36], [-6.45, 7.64, 11.3], [-6.46, 9.13, 13.48], [0.0, 4.57, 13.48], [-4.3, 12.18, 15.63], [-6.46, 7.61, 15.63], [2.15, 3.04, 17.78], [-4.3, 10.65, 17.78], [0.0, 0.0, 19.93], [-6.46, 7.61, 19.93], [2.15, 3.04, 22.09], [0.0, 4.57, 22.09], [-8.61, 6.09, 24.21], [-6.46, 7.62, 24.24], [-6.44, 9.05, 26.47], [-0.02, 4.46, 26.28], [0.01, 0.41, 27.95], [-6.5, 7.81, 28.78], [0.0, 6.52, 7.51], [-2.15, 1.72, 6.77], [-2.14, 3.03, 9.09], [-4.3, 4.55, 9.21], [0.0, 6.11, 11.36], [-2.15, 1.55, 11.3], [-2.15, 3.04, 13.48], [-4.3, 4.57, 13.48], [-0.0, 6.09, 15.63], [2.15, 7.61, 15.63], [-2.15, 3.04, 17.78], [-0.0, 4.57, 17.78], [0.0, 6.09, 19.93], [2.15, 7.61, 19.93], [-2.15, 3.04, 22.09], [-4.3, 4.57, 22.09], [-0.01, 6.11, 24.19], [-2.16, 1.53, 24.22], [-2.25, 3.06, 26.37], [-4.32, 4.66, 26.48], [-0.08, 6.39, 27.98], [-2.23, 1.6, 28.54], [0.65, 4.99, 50.79], [-2.81, 9.22, 50.83], [2.29, 5.75, 50.44], [-2.99, 7.43, 50.44], [-0.52, 6.06, 49.78], [-4.19, 9.99, 49.8], [3.9, 5.91, 49.28], [-2.6, 5.85, 49.28], [-1.39, 9.8, 49.68], [0.61, 3.48, 49.6], [-7.05, 6.29, 49.08], [-2.29, 3.87, 49.09], [-4.35, 5.81, 48.31], [-0.97, 1.48, 48.3], [-6.05, 5.07, 48.11], [-0.84, 3.33, 48.07], [-0.23, 7.56, 47.96], [-5.55, 9.18, 48.0], [-1.89, 6.77, 47.61], [3.27, 4.92, 47.62], [0.79, 6.38, 46.92], [-4.15, 8.58, 46.9], [2.81, 6.63, 46.52], [-3.66, 6.6, 46.52], [-0.44, 8.93, 46.51], [1.66, 2.81, 46.6], [-5.74, 6.29, 46.14], [-1.92, 2.59, 46.13], [0.21, 0.71, 45.39], [-3.26, 4.97, 45.37], [-6.72, 7.54, 45.13], [-3.38, 3.13, 45.07], [0.43, 5.0, 45.01], [-2.91, 9.4, 45.06], [2.11, 5.74, 44.75], [-3.03, 7.56, 44.77], [-0.58, 6.27, 44.05], [-4.33, 10.05, 44.02], [3.82, 5.94, 43.61], [-2.64, 5.94, 43.61], [-1.52, 9.67, 43.64], [0.64, 3.6, 43.57], [-7.03, 6.27, 43.17], [-2.18, 3.96, 43.2], [-4.35, 5.73, 42.46], [-0.87, 1.48, 42.45], [-6.03, 5.0, 42.2], [-0.76, 3.32, 42.15], [-0.26, 7.54, 42.09], [-5.53, 9.22, 42.14], [-1.94, 6.8, 41.83], [3.2, 4.97, 41.85], [0.74, 6.27, 41.13], [-4.12, 8.58, 41.09], [2.8, 6.6, 40.69], [-3.65, 6.6, 40.69], [-0.47, 8.94, 40.65], [1.69, 2.86, 40.72], [-5.71, 6.27, 40.25], [-1.96, 2.49, 40.28], [0.21, 0.71, 39.54], [-3.26, 4.97, 39.53], [-6.72, 7.54, 39.28], [-3.38, 3.13, 39.23], [0.43, 5.0, 39.17], [-2.91, 9.4, 39.22], [2.11, 5.74, 38.91], [-3.03, 7.56, 38.92], [-0.58, 6.27, 38.21], [-4.33, 10.05, 38.17], [3.82, 5.94, 37.76], [-2.64, 5.94, 37.76], [-1.52, 9.67, 37.79], [0.64, 3.6, 37.72], [-7.03, 6.27, 37.32], [-2.18, 3.96, 37.36], [-4.35, 5.73, 36.62], [-0.87, 1.48, 36.6], [-6.03, 5.0, 36.36], [-0.76, 3.32, 36.31], [-0.26, 7.54, 36.25], [-5.53, 9.22, 36.3], [-1.95, 6.76, 35.98], [3.25, 4.96, 36.0], [0.75, 6.27, 35.33], [-4.07, 8.64, 35.24], [2.77, 6.61, 34.9], [-3.64, 6.55, 34.83], [-0.49, 8.81, 34.7], [1.72, 2.86, 34.86], [-5.66, 6.39, 34.5], [-2.0, 2.52, 34.49], [0.27, 0.61, 33.89], [-3.29, 4.87, 33.62], [-6.72, 7.53, 33.44], [-3.38, 3.02, 33.31], [0.39, 5.08, 33.24], [-3.0, 9.33, 33.38], [2.09, 5.87, 33.1], [-3.19, 7.49, 33.03], [-0.62, 6.31, 32.28], [-4.42, 9.92, 32.33], [3.87, 5.81, 32.23], [-2.57, 5.86, 32.0], [-1.45, 9.51, 31.88], [0.85, 3.84, 31.72], [-6.93, 5.93, 31.76], [-1.97, 3.91, 31.54], [-4.26, 5.58, 30.55], [-0.59, 1.42, 31.23], [-6.0, 4.79, 30.6], [-0.55, 3.13, 30.56]], "relaxed_positions_A": [[-4.3, 6.52, 7.51], [-2.15, 7.81, 6.77], [-2.14, 9.12, 9.09], [-4.3, 10.64, 9.21], [-4.3, 6.11, 11.36], [-2.15, 7.64, 11.3], [-2.15, 9.13, 13.48], [-4.3, 10.65, 13.48], [-4.3, 6.09, 15.63], [-2.15, 7.61, 15.63], [-2.15, 9.13, 17.78], [-4.3, 4.57, 17.78], [-4.3, 6.09, 19.93], [-2.15, 7.61, 19.93], [-2.15, 9.13, 22.09], [-4.3, 10.65, 22.09], [-4.3, 6.08, 24.26], [-2.15, 7.65, 24.28], [-2.1, 9.11, 26.51], [-4.28, 10.6, 26.36], [-4.22, 6.48, 28.46], [-2.04, 7.82, 28.83], [0.0, 0.43, 7.51], [-6.45, 7.81, 6.77], [-6.45, 9.12, 9.09], [0.01, 4.55, 9.21], [0.0, 0.02, 11.36], [-6.45, 7.64, 11.3], [-6.46, 9.13, 13.48], [0.0, 4.57, 13.48], [-4.3, 12.18, 15.63], [-6.46, 7.61, 15.63], [2.15, 3.04, 17.78], [-4.3, 10.65, 17.78], [0.0, 0.0, 19.93], [-6.46, 7.61, 19.93], [2.15, 3.04, 22.09], [0.0, 4.57, 22.09], [-8.6, 6.09, 24.22], [-6.45, 7.62, 24.24], [-6.44, 9.07, 26.46], [-0.04, 4.45, 26.27], [0.01, 0.43, 28.02], [-6.49, 7.85, 28.78], [0.0, 6.52, 7.51], [-2.15, 1.72, 6.77], [-2.14, 3.03, 9.09], [-4.3, 4.55, 9.21], [0.0, 6.11, 11.36], [-2.15, 1.55, 11.3], [-2.15, 3.04, 13.48], [-4.3, 4.57, 13.48], [0.0, 6.09, 15.63], [2.15, 7.61, 15.63], [-2.15, 3.04, 17.78], [0.0, 4.57, 17.78], [0.0, 6.09, 19.93], [2.15, 7.61, 19.93], [-2.15, 3.04, 22.09], [-4.3, 4.57, 22.09], [-0.02, 6.1, 24.2], [-2.16, 1.52, 24.23], [-2.26, 3.02, 26.4], [-4.32, 4.65, 26.49], [-0.09, 6.35, 28.0], [-2.26, 1.57, 28.6], [0.65, 4.99, 50.78], [-2.81, 9.21, 50.81], [2.29, 5.75, 50.43], [-2.99, 7.43, 50.43], [-0.52, 6.05, 49.77], [-4.19, 9.98, 49.79], [3.9, 5.91, 49.27], [-2.6, 5.85, 49.27], [-1.39, 9.79, 49.66], [0.61, 3.48, 49.58], [-7.04, 6.28, 49.06], [-2.29, 3.87, 49.08], [-4.35, 5.81, 48.3], [-0.97, 1.48, 48.29], [-6.05, 5.06, 48.1], [-0.84, 3.33, 48.06], [-0.23, 7.55, 47.95], [-5.55, 9.17, 47.99], [-1.89, 6.76, 47.6], [3.27, 4.91, 47.61], [0.79, 6.37, 46.91], [-4.15, 8.58, 46.89], [2.81, 6.62, 46.5], [-3.66, 6.6, 46.5], [-0.44, 8.92, 46.5], [1.66, 2.8, 46.58], [-5.74, 6.29, 46.13], [-1.92, 2.59, 46.12], [0.21, 0.71, 45.37], [-3.26, 4.97, 45.36], [-6.72, 7.53, 45.12], [-3.38, 3.12, 45.06], [0.43, 4.99, 45.0], [-2.91, 9.4, 45.05], [2.11, 5.73, 44.74], [-3.03, 7.56, 44.75], [-0.57, 6.26, 44.04], [-4.33, 10.04, 44.0], [3.82, 5.94, 43.59], [-2.64, 5.93, 43.6], [-1.52, 9.67, 43.63], [0.64, 3.59, 43.55], [-7.03, 6.26, 43.15], [-2.17, 3.95, 43.19], [-4.35, 5.73, 42.45], [-0.87, 1.47, 42.44], [-6.03, 4.99, 42.19], [-0.76, 3.32, 42.14], [-0.26, 7.54, 42.08], [-5.53, 9.21, 42.13], [-1.94, 6.8, 41.82], [3.2, 4.97, 41.84], [0.74, 6.26, 41.12], [-4.12, 8.58, 41.08], [2.81, 6.59, 40.68], [-3.65, 6.59, 40.67], [-0.47, 8.94, 40.64], [1.69, 2.86, 40.71], [-5.71, 6.26, 40.23], [-1.96, 2.49, 40.27], [0.21, 0.71, 39.53], [-3.26, 4.97, 39.51], [-6.72, 7.53, 39.27], [-3.38, 3.12, 39.22], [0.43, 4.99, 39.15], [-2.91, 9.4, 39.21], [2.11, 5.73, 38.89], [-3.03, 7.56, 38.91], [-0.57, 6.26, 38.2], [-4.33, 10.04, 38.16], [3.82, 5.94, 37.75], [-2.64, 5.93, 37.75], [-1.52, 9.67, 37.78], [0.64, 3.59, 37.71], [-7.03, 6.26, 37.31], [-2.17, 3.95, 37.34], [-4.35, 5.73, 36.61], [-0.87, 1.47, 36.59], [-6.03, 4.99, 36.34], [-0.76, 3.32, 36.29], [-0.26, 7.54, 36.23], [-5.53, 9.21, 36.29], [-1.94, 6.77, 35.97], [3.24, 4.95, 35.99], [0.74, 6.27, 35.31], [-4.07, 8.65, 35.22], [2.77, 6.61, 34.89], [-3.64, 6.55, 34.82], [-0.48, 8.82, 34.68], [1.73, 2.85, 34.84], [-5.66, 6.4, 34.45], [-2.01, 2.52, 34.48], [0.29, 0.58, 33.89], [-3.27, 4.87, 33.62], [-6.73, 7.53, 33.43], [-3.39, 3.03, 33.31], [0.42, 5.1, 33.18], [-3.02, 9.33, 33.37], [2.1, 5.9, 33.07], [-3.19, 7.51, 33.02], [-0.61, 6.36, 32.32], [-4.42, 9.93, 32.33], [3.88, 5.83, 32.19], [-2.56, 5.88, 32.0], [-1.44, 9.53, 31.9], [0.87, 4.0, 31.58], [-6.96, 5.93, 31.66], [-1.93, 3.98, 31.48], [-4.27, 5.57, 30.54], [-0.52, 1.52, 31.3], [-5.99, 4.77, 30.58], [-0.54, 3.18, 30.52]], "largest_force_eV_per_A": 0.045}, "notes_on_the_results": {"warnings": ["r²SCAN all but closes InAs's gap, so its edges are less sure.", "MgTe₂O₅'s bare levels, and so the dipole, are those of its partly filled plane, and may be far from a real surface's. So may the line-up, where the crystals hardly bond."]}, "run_times": ["structure search with the learned potential PET-MAD and D3 (178 atoms): 822 s on 16 vCPUs (AMD EPYC).", "r²SCAN+rVV10 potentials and edges of a bulk crystal in our DFT code, 2 runs (2 to 32 atoms): 4 to 8 s each on 16 vCPUs (AMD EPYC).", "HSE06 band edges of a bulk crystal in our DFT code (2 atoms): 6 s on 16 vCPUs (AMD EPYC).", "HSE06 band edges of a bulk crystal in our DFT code (32 atoms): 12 s on 60 vCPUs (AMD EPYC).", "r²SCAN+rVV10 relaxation of a slab in our DFT code, 3 runs (66 to 178 atoms): 82 to 505 s each on 16 vCPUs (Intel Xeon).", "r²SCAN+rVV10 single point of a slab in our DFT code, 3 runs (66 to 178 atoms): 74 to 303 s each on 16 vCPUs (Intel Xeon)."]}